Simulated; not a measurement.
{"series": "Local modes of an interstitial H paired with another defect, in α-Al₂O₃", "what_changes": "the partner, with the pair's charge", "about": "These values are gathered from the members' own records, and the series may have further members that aren't given here. A pair of members is compared in the methods that have both. The methods disagree on it if two put it in opposite orders, each by more than any stated margin, and it's otherwise too close to tell if one is within that margin. Signs are counted likewise. A percentage is null where the mean size is within the margin. Agreement between methods doesn't show that they're right.", "quantities": [{"quantity": "the harmonic wavenumber of the highest local vibrational mode of the defect's light atoms and their neighbours, in cm⁻¹", "methods_and_checks": ["Plane-wave PAW DFT in VASP, by finite displacements, in cells of 64 to 224 sites. Each method relaxes the defect itself, on one fixed lattice. A mode counts as local only outside the host's phonon bands, so a defect with none may still vibrate faster than one whose mode lies in a gap between them. Another method's value is for the mode that is highest in r²SCAN, though it may not be that method's own highest. It's r²SCAN's value times their ratio, which may be from a smaller cell or fewer k-points. A small v is a vacancy. For modes of H, r²SCAN passed a check against 43 measured lines, mostly stretches, in Si, Ge, III–V and II–VI compounds and oxides. Taking the anharmonic fundamental where one is given, it was 3.3% off on average and 12% at worst, and its changes between defects in one host were 15% off, with the right sign in all 61 that were over 3%. Ten of those stretches have only a harmonic value, which was 5% too high on average. With the same anharmonic shifts, HSE06 was about 4% off (mostly too high), PBEsol 6% (mostly too low) and RPBE 3%."], "members": [{"member": "v_Al–H_i(-2)", "note": "In r²SCAN it lies 285% above the host's phonon bands. The light atom with the largest share is H (94%), which is nearest to O at 0.99 Å.", "r²SCAN": 3380.0, "HSE06": 3472.0, "PBEsol": 3166.0, "RPBE": 3290.0}, {"member": "v_O–H_i(+1)", "note": "In r²SCAN it lies 44% above the host's phonon bands. The light atom with the largest share is H (95%), which is nearest to Al at 1.91 Å and Al at 1.91 Å. The H is substitutional.", "r²SCAN": 1262.0, "HSE06": 1264.0, "PBEsol": 1259.0, "RPBE": 1284.0}, {"member": "v_O–H_i(-1)", "note": "In r²SCAN it lies 156% above the host's phonon bands. The light atom with the largest share is H (98%), which is nearest to Al at 1.53 Å and Al at 1.77 Å.", "r²SCAN": 2245.0, "HSE06": 2236.0, "PBEsol": 2068.0, "RPBE": 2138.0}, {"member": "v_O–H_i(-3)", "note": "In r²SCAN it lies 123% above the host's phonon bands. The light atom with the largest share is H (98%), which is nearest to Al at 1.58 Å and Al at 1.66 Å.", "r²SCAN": 1957.0, "HSE06": 1956.0, "PBEsol": 1752.0, "RPBE": 1852.0}, {"member": "H_i–H_i(+2)", "note": "In r²SCAN it lies 271% above the host's phonon bands. The light atom with the largest share is H (93%), which is nearest to O at 0.99 Å.", "r²SCAN": 3257.0, "HSE06": 3342.0, "PBEsol": 3002.0, "RPBE": 3146.0}, {"member": "H_i–H_i(0)", "note": "In r²SCAN it lies 441% above the host's phonon bands. The light atom with the largest share is H (50%), which is nearest to H at 0.71 Å.", "r²SCAN": 4741.0, "HSE06": 4746.0, "PBEsol": 4438.0, "RPBE": 4627.0}, {"member": "C_Al–H_i(+2)", "note": "In r²SCAN it lies 229% above the host's phonon bands. The light atom with the largest share is H (94%), which is nearest to O at 1.01 Å. It's sensitive to the cell's size.", "r²SCAN": 2884.0, "PBEsol": 2534.0, "RPBE": 2730.0}, {"member": "C_Al–H_i(0)", "note": "In r²SCAN it lies 318% above the host's phonon bands. The light atom with the largest share is H (93%), which is nearest to C at 1.04 Å.", "r²SCAN": 3669.0, "HSE06": 3662.0, "PBEsol": 3505.0, "RPBE": 3599.0}, {"member": "C_O–H_i(+1)", "note": "In r²SCAN it lies 265% above the host's phonon bands. The light atom with the largest share is H (93%), which is nearest to C at 1.08 Å and Al at 1.89 Å.", "r²SCAN": 3204.0, "HSE06": 3218.0, "PBEsol": 3036.0, "RPBE": 3110.0}, {"member": "C_O–H_i(+3)", "note": "In r²SCAN it lies 278% above the host's phonon bands. The light atom with the largest share is H (93%), which is nearest to C at 1.06 Å and Al at 1.81 Å.", "r²SCAN": 3317.0, "HSE06": 3345.0, "PBEsol": 3128.0, "RPBE": 3223.0}, {"member": "C_O–H_i(-1)", "note": "In r²SCAN it lies 266% above the host's phonon bands. The light atom with the largest share is H (93%), which is nearest to C at 1.08 Å and Al at 1.89 Å.", "r²SCAN": 3206.0, "HSE06": 3211.0, "PBEsol": 3084.0, "RPBE": 3136.0}, {"member": "C_O–H_i(0)", "note": "In r²SCAN it lies 259% above the host's phonon bands. The light atom with the largest share is H (93%), which is nearest to C at 1.08 Å and Al at 1.85 Å.", "r²SCAN": 3152.0, "HSE06": 3158.0, "PBEsol": 3018.0, "RPBE": 3088.0}, {"member": "N_O–H_i(+1)", "note": "In r²SCAN it lies 276% above the host's phonon bands. The light atom with the largest share is H (94%), which is nearest to N at 1.03 Å.", "r²SCAN": 3301.0, "HSE06": 3330.0, "PBEsol": 3127.0, "RPBE": 3220.0}, {"member": "N_O–H_i(0)", "note": "In r²SCAN it lies 286% above the host's phonon bands. The light atom with the largest share is H (94%), which is nearest to N at 1.02 Å.", "r²SCAN": 3387.0, "HSE06": 3417.0, "PBEsol": 3220.0, "RPBE": 3301.0}, {"member": "H_i–O_i(+1)", "note": "In r²SCAN it lies 152% above the host's phonon bands. The light atom with the largest share is H (92%), which is nearest to O at 1.05 Å.", "r²SCAN": 2206.0, "HSE06": 2332.0, "PBEsol": 1916.0, "RPBE": 2071.0}, {"member": "H_i–O_i(-1)", "note": "In r²SCAN it lies 246% above the host's phonon bands. The light atom with the largest share is H (94%), which is nearest to O at 0.99 Å.", "r²SCAN": 3038.0, "HSE06": 3097.0, "PBEsol": 2781.0, "RPBE": 2951.0}, {"member": "F_O–H_i(-2)", "note": "In r²SCAN it lies 188% above the host's phonon bands. The light atom with the largest share is H (98%), which is nearest to Al at 1.54 Å and Al at 1.62 Å.", "r²SCAN": 2524.0, "HSE06": 2512.0, "PBEsol": 2381.0, "RPBE": 2421.0}, {"member": "F_O–H_i(0)", "note": "In r²SCAN it lies 107% above the host's phonon bands. The light atom with the largest share is H (97%), which is nearest to Al at 1.73 Å and Al at 1.79 Å.", "r²SCAN": 1814.0, "HSE06": 1788.0, "PBEsol": 1746.0, "RPBE": 1793.0}, {"member": "Mg_Al–H_i(+2)", "note": "In r²SCAN it lies 257% above the host's phonon bands. The light atom with the largest share is H (94%), which is nearest to O at 1.00 Å.", "r²SCAN": 3133.0, "HSE06": 3231.0, "PBEsol": 2848.0, "RPBE": 3006.0}, {"member": "Mg_Al–H_i(0)", "note": "In r²SCAN it lies 252% above the host's phonon bands. The light atom with the largest share is H (94%), which is nearest to O at 1.00 Å and Mg at 1.97 Å.", "r²SCAN": 3090.0, "HSE06": 3191.0, "PBEsol": 2779.0, "RPBE": 2973.0}, {"member": "Si_Al–H_i(-1)", "note": "In r²SCAN it lies 223% above the host's phonon bands. The light atom with the largest share is H (98%), which is nearest to Si at 1.40 Å and Al at 1.77 Å.", "r²SCAN": 2833.0, "HSE06": 2848.0, "PBEsol": 2681.0, "RPBE": 2732.0}, {"member": "Si_Al–H_i(0)", "note": "In r²SCAN it lies 216% above the host's phonon bands. The light atom with the largest share is H (97%), which is nearest to Si at 1.39 Å. Its form may be metastable in r²SCAN.", "r²SCAN": 2769.0, "HSE06": 2782.0, "PBEsol": 2542.0, "RPBE": 2584.0}, {"member": "Cl_O–H_i(+2)", "note": "In r²SCAN it lies 277% above the host's phonon bands. The light atom with the largest share is H (94%), which is nearest to O at 0.99 Å.", "r²SCAN": 3308.0, "HSE06": 3389.0, "PBEsol": 3056.0, "RPBE": 3193.0}, {"member": "Cl_O–H_i(0)", "note": "In r²SCAN it lies 190% above the host's phonon bands. The light atom with the largest share is H (98%), which is nearest to Al at 1.54 Å and Al at 1.64 Å.", "r²SCAN": 2540.0, "HSE06": 2533.0, "PBEsol": 2426.0, "RPBE": 2459.0}, {"member": "Ca_Al–H_i(+1)", "note": "In r²SCAN it lies 260% above the host's phonon bands. The light atom with the largest share is H (94%), which is nearest to O at 0.99 Å and Ca at 2.14 Å.", "r²SCAN": 3157.0, "HSE06": 3256.0, "PBEsol": 2823.0, "RPBE": 3007.0}, {"member": "Ca_Al–H_i(+2)", "note": "In r²SCAN it lies 278% above the host's phonon bands. The light atom with the largest share is H (94%), which is nearest to O at 0.99 Å.", "r²SCAN": 3315.0, "HSE06": 3410.0, "PBEsol": 3024.0, "RPBE": 3190.0}, {"member": "Ca_Al–H_i(0)", "note": "In r²SCAN it lies 289% above the host's phonon bands. The light atom with the largest share is H (94%), which is nearest to O at 0.98 Å.", "r²SCAN": 3413.0, "HSE06": 3488.0, "PBEsol": 3131.0, "RPBE": 3290.0}, {"member": "Zn_Al–H_i(0)", "note": "In r²SCAN it lies 264% above the host's phonon bands. The light atom with the largest share is H (94%), which is nearest to O at 0.99 Å.", "r²SCAN": 3192.0, "HSE06": 3282.0, "PBEsol": 2914.0, "RPBE": 3077.0}, {"member": "Ga_Al–H_i(+1)", "note": "In r²SCAN it lies 264% above the host's phonon bands. The light atom with the largest share is H (94%), which is nearest to O at 0.99 Å.", "r²SCAN": 3191.0, "HSE06": 3282.0, "PBEsol": 2902.0, "RPBE": 3079.0}, {"member": "Ga_Al–H_i(-1)", "note": "In r²SCAN it lies 151% above the host's phonon bands. The light atom with the largest share is H (98%), which is nearest to Ga at 1.58 Å and Al at 1.75 Å.", "r²SCAN": 2197.0, "HSE06": 2192.0, "PBEsol": 2138.0, "RPBE": 2163.0}, {"member": "Ge_Al–H_i(-1)", "note": "In r²SCAN it lies 193% above the host's phonon bands. The light atom with the largest share is H (99%), which is nearest to Ge at 1.48 Å and Al at 1.84 Å.", "r²SCAN": 2570.0, "HSE06": 2591.0, "PBEsol": 2403.0, "RPBE": 2433.0}, {"member": "Ge_Al–H_i(-2)", "note": "In r²SCAN it lies 179% above the host's phonon bands. The light atom with the largest share is H (99%), which is nearest to Ge at 1.53 Å and Al at 1.74 Å.", "r²SCAN": 2446.0, "HSE06": 2442.0, "PBEsol": 2335.0, "RPBE": 2341.0}, {"member": "Ge_Al–H_i(0)", "note": "In r²SCAN it lies 168% above the host's phonon bands. The light atom with the largest share is H (99%), which is nearest to Ge at 1.48 Å.", "r²SCAN": 2354.0, "HSE06": 2371.0, "PBEsol": 2239.0, "RPBE": 2283.0}, {"member": "Y_Al–H_i(+1)", "note": "In r²SCAN it lies 271% above the host's phonon bands. The light atom with the largest share is H (94%), which is nearest to O at 0.99 Å.", "r²SCAN": 3256.0, "HSE06": 3336.0, "PBEsol": 2946.0, "RPBE": 3123.0}, {"member": "Y_Al–H_i(-1)", "note": "In r²SCAN it lies 182% above the host's phonon bands. The light atom with the largest share is H (99%), which is nearest to Al at 1.60 Å and Y at 1.82 Å.", "r²SCAN": 2470.0, "HSE06": 2455.0, "PBEsol": 2409.0, "RPBE": 2442.0}, {"member": "Zr_Al–H_i(-1)", "note": "In r²SCAN it lies 164% above the host's phonon bands. The light atom with the largest share is H (99%), which is nearest to Al at 1.69 Å and Zr at 1.76 Å.", "r²SCAN": 2318.0, "HSE06": 2317.0, "PBEsol": 2280.0, "RPBE": 2306.0}, {"member": "Zr_Al–H_i(-2)", "note": "In r²SCAN it lies 175% above the host's phonon bands. The light atom with the largest share is H (99%), which is nearest to Al at 1.62 Å and Zr at 1.78 Å.", "r²SCAN": 2414.0, "HSE06": 2397.0, "PBEsol": 2352.0, "RPBE": 2384.0}, {"member": "Zr_Al–H_i(0)", "note": "In r²SCAN it lies 163% above the host's phonon bands. The light atom with the largest share is H (99%), which is nearest to Zr at 1.73 Å and Al at 1.78 Å.", "r²SCAN": 2308.0, "HSE06": 2301.0, "PBEsol": 2265.0, "RPBE": 2283.0}, {"member": "La_Al–H_i(+1)", "note": "In r²SCAN it lies 284% above the host's phonon bands. The light atom with the largest share is H (94%), which is nearest to O at 0.98 Å.", "r²SCAN": 3368.0, "HSE06": 3462.0, "PBEsol": 3061.0, "RPBE": 3248.0}, {"member": "La_Al–H_i(-1)", "note": "In r²SCAN it lies 125% above the host's phonon bands. The light atom with the largest share is H (97%), which is nearest to Al at 1.70 Å and Al at 1.73 Å.", "r²SCAN": 1970.0, "HSE06": 1960.0, "PBEsol": 1889.0, "RPBE": 1936.0}, {"member": "Hf_Al–H_i(-1)", "note": "In r²SCAN it lies 170% above the host's phonon bands. The light atom with the largest share is H (99%), which is nearest to Al at 1.69 Å and Hf at 1.75 Å.", "r²SCAN": 2365.0, "HSE06": 2357.0, "PBEsol": 2330.0, "RPBE": 2363.0}, {"member": "Hf_Al–H_i(-2)", "note": "In r²SCAN it lies 111% above the host's phonon bands. The light atom with the largest share is H (98%), which is nearest to Al at 1.64 Å and Hf at 1.83 Å.", "r²SCAN": 1851.0, "HSE06": 1843.0, "PBEsol": 1782.0, "RPBE": 1815.0}, {"member": "Hf_Al–H_i(0)", "note": "In r²SCAN it lies 168% above the host's phonon bands. The light atom with the largest share is H (99%), which is nearest to Hf at 1.72 Å and Al at 1.77 Å.", "r²SCAN": 2347.0, "HSE06": 2341.0, "PBEsol": 2303.0, "RPBE": 2330.0}], "agreement": {"margin": 10.0, "all methods": {"on_each_member's_sign": {"agree": 43, "disagree": 0}, "on_each_pair's_order": {"agree": 832, "disagree": 51, "too_close_to_tell": 20}}, "PBEsol against r²SCAN": {"on_each_member's_sign": {"agree": 43, "disagree": 0}, "on_each_pair's_order": {"agree": 855, "disagree": 26, "too_close_to_tell": 22}, "mean_difference": -179.0, "mean_absolute_difference_as_percent_of_the_mean_size": 6.4, "mean_absolute_difference_in_changes_between_members_as_percent_of_their_mean_size": 16.5}, "RPBE against r²SCAN": {"on_each_member's_sign": {"agree": 43, "disagree": 0}, "on_each_pair's_order": {"agree": 873, "disagree": 10, "too_close_to_tell": 20}, "mean_difference": -86.0, "mean_absolute_difference_as_percent_of_the_mean_size": 3.1, "mean_absolute_difference_in_changes_between_members_as_percent_of_their_mean_size": 7.5}, "HSE06 against r²SCAN": {"on_each_member's_sign": {"agree": 42, "disagree": 0}, "on_each_pair's_order": {"agree": 826, "disagree": 16, "too_close_to_tell": 19}, "mean_difference": 31.1, "mean_absolute_difference_as_percent_of_the_mean_size": 1.4, "mean_absolute_difference_in_changes_between_members_as_percent_of_their_mean_size": 7.0}}}]}